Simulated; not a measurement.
{"title": "Ordered monolayers of R–COOH (R = butyl) on bare θ-TaN(0001), ending in Ta", "method": "Plane-wave PAW DFT in VASP 6.6.1, at 0 K with no vibrations. rev-vdW-DF2 relaxed the structures, and r²SCAN+rVV10, optB88-vdW and BEEF-vdW are single points on those. The three vdW-DFs use VASP's recommended PAW datasets at 500 eV, and r²SCAN+rVV10 harder ones at 600 eV. The single points have real-space projectors, a dipole correction and on a metal a finer mesh of k-points than the relaxations. Smearing is Gaussian, of 0.15 eV on a metal and otherwise 0.03, and energies are extrapolated to none. At each density, rigid molecules with extended chains were packed from random starts, the learned potential PET-MAD-S with D3 relaxed and varied the best of those, and DFT relaxed the lowest few. The free molecule is the lowest of up to four conformers, with its chain extended. A second search on the potential began from the lowest arrangements of the heads and their protons that it had found with ethyl tails.", "known_errors": "This kind of calculation missed our marks against measured monolayers, each of which was compared at its measured density, or else at the one with the lowest energy per molecule. For 33 layers the change of work function was off by 0.5 to 0.6 eV (69 to 87%, by the functional), mostly too negative, which is about as poor as guessing one value. Only 8 of those were measured from a clean face, and there rev-vdW-DF2 was off by 0.4 eV (56%). The tilts of 22 were off by 23° (109%), mostly too large. The thicknesses of 13 were off by 18%, and the densities of 18 by 19%, both mostly too small. The energies are unchecked. A second, harder search of 55 random layers found a packing over 0.1 eV lower for 3 of them, by up to 0.3 eV (16%). It moved their changes of work function, which depend strongly on the packing, by about 0.14 eV (12%) on average, and by up to 1.6 eV. Finer k-points moved 16 layers' energies by at most 0.02 eV (0.3% on average). The layer is a perfect crystal with at most three molecules in its cell, on a flat face. So small a cell can space the heads unevenly, which overstates a layer's crowding. A real layer has disordered chains, domains and pinholes, and may rebuild the face, as thiolates do on Cu, Ag and Au by binding adatoms. The search started from the stated form of the head, with acidic protons free to move, so another form may be lower. No barrier to forming the layer, or to its falling apart, was calculated. The energies leave out the entropy that a gas loses on binding, and any solvent, so they don't by themselves say which density forms. ", "face": {"name": "bare θ-TaN(0001), ending in Ta", "made": "The slab was cut from the bulk crystal, with 7 atomic layers, and Ta outermost on both sides. The lowest 3 are held at the bulk's places. It keeps the lattice constants of r²SCAN+rVV10, and was relaxed again in each layer's own cell.", "caveat": "θ-TaN has the structure of WC, and isn't the usual hexagonal phase, ε. Barrier films are mostly cubic or amorphous.", "known_error": "The values are for the face as it was prepared, unless a doubt says otherwise."}, "molecule": {"formula": "C₅H₁₀O₂", "smiles": "OC(=O)CCCC", "R": "butyl"}, "equation": "R–COOH → RCOO* + ½ H₂", "notation": "* marks what is on the face, and a negative energy is downhill from the clean face and the gas. A tilt is from the face's normal, and the thickness runs from the clean face's highest atom to each molecule's highest, both other than H, and is averaged over the cell's molecules. The change of work function is that of the vacuum level over the face, against that under the slab.", "layers": [{"molecules_per_nm²": 5.38, "area_per_molecule_Å²": 18.6, "molecules_in_the_cell": 2, "k_points": "6×9", "energy_per_area_in_rev-vdW-DF2_eV_per_nm²": -16.3, "work_function_of_the_clean_slab_eV": {"rev-vdW-DF2": 5.28, "r²SCAN+rVV10": 5.24, "optB88-vdW": 5.26, "BEEF-vdW": 5.25}, "tilt_of_each_tail_degrees": [37, 24], "thickness_Å": 6.7, "gauche_bonds_within_the_cell's_tails": 0, "each_molecule's_bonds_to_the_face_Å": ["O–Ta 2.07, O–Ta 2.07"], "packings_relaxed_with_the_potential": 236, "DFT's_other_packings_above_it_eV_per_molecule": [0.04, 0.1], "notes_on_the_results": {"doubts": ["A carboxylate has bent over, and binds through its carbon too, with two single C–O bonds. Its dipole is unlike the upright form's."]}}, {"molecules_per_nm²": 4.48, "area_per_molecule_Å²": 22.3, "molecules_in_the_cell": 1, "k_points": "9×9", "energy_per_area_in_rev-vdW-DF2_eV_per_nm²": -15.1, "work_function_of_the_clean_slab_eV": {"rev-vdW-DF2": 5.3, "r²SCAN+rVV10": 5.25, "optB88-vdW": 5.27, "BEEF-vdW": 5.26}, "tilt_of_each_tail_degrees": [45], "thickness_Å": 5.9, "gauche_bonds_within_the_cell's_tails": 0, "packings_relaxed_with_the_potential": 212, "DFT's_other_packings_above_it_eV_per_molecule": [0.11, 0.12], "notes_on_the_results": {"doubts": ["A carboxylate has bent over, and binds through its carbon too, with two single C–O bonds. Its dipole is unlike the upright form's."]}}, {"molecules_per_nm²": 3.84, "area_per_molecule_Å²": 26.0, "molecules_in_the_cell": 2, "k_points": "4×8", "energy_per_area_in_rev-vdW-DF2_eV_per_nm²": -13.7, "work_function_of_the_clean_slab_eV": {"rev-vdW-DF2": 5.26, "r²SCAN+rVV10": 5.24, "optB88-vdW": 5.26, "BEEF-vdW": 5.25}, "tilt_of_each_tail_degrees": [42, 53], "thickness_Å": 5.7, "gauche_bonds_within_the_cell's_tails": 0, "packings_relaxed_with_the_potential": 240, "DFT's_other_packings_above_it_eV_per_molecule": [0.46, 0.5, 0.65, 0.68], "notes_on_the_results": {"doubts": ["A carboxylate has bent over, and binds through its carbon too, with two single C–O bonds. Its dipole is unlike the upright form's."]}}], "between_the_densities": {"molecules_per_nm²_with_the_lowest_energy_per_molecule": {"rev-vdW-DF2": 3.84, "r²SCAN+rVV10": 3.84, "optB88-vdW": 3.84, "BEEF-vdW": 3.84}, "one_density_is_within_0.05_eV_of_the_lowest_in_every_method": true, "note": "An added molecule's energy is a small difference between two layers, which magnifies their errors several times."}, "structure_of_one_layer": {"molecules_per_nm²": 4.48, "cell_Å": [[2.537, 4.395, 0.0], [-5.075, 0.0, 0.0], [0.0, 0.0, 36.0]], "atoms_Å": ["Ta -2.54 1.47 1.00 held", "N -1.69 2.93 2.44 held", "Ta -2.54 1.47 3.88 held", "N -1.69 2.93 5.34", "Ta -2.54 1.46 6.77", "N -1.68 2.92 8.24", "Ta -2.54 1.41 9.61", "Ta 0.00 0.00 1.00 held", "N 0.85 1.47 2.44 held", "Ta 0.00 0.00 3.88 held", "N 0.84 1.46 5.34", "Ta 0.00 0.00 6.79", "N 0.85 1.47 8.22", "Ta -0.05 -0.06 9.71", "Ta 0.00 2.93 1.00 held", "N -1.69 0.00 2.44 held", "Ta 0.00 2.93 3.88 held", "N -1.69 -0.00 5.33", "Ta 0.00 2.93 6.79", "N -1.69 -0.03 8.22", "Ta 0.03 2.95 9.72", "O -1.78 2.77 11.06", "C -3.19 3.10 11.50", "O -3.94 1.87 11.26", "C -3.19 3.51 12.95", "C -4.58 3.83 13.50", "C -4.50 4.40 14.92", "C -5.86 4.70 15.53", "H -2.54 4.41 13.02", "H -2.71 2.71 13.55", "H -5.08 4.56 12.83", "H -5.20 2.92 13.49", "H -3.95 3.69 15.57", "H -3.89 5.32 14.90", "H -5.77 5.11 16.55", "H -6.43 5.42 14.92", "H -6.47 3.78 15.60"]}, "run_times": ["rev-vdW-DF2 relaxation of a molecule in VASP, with the learned potential PET-MAD-S choosing the steps, 2 runs (17 atoms): 191 to 204 s each on 32 vCPUs (AMD EPYC).", "single points of a molecule in VASP, in rev-vdW-DF2, optB88-vdW, BEEF-vdW (17 atoms): 233 s on 32 vCPUs (AMD EPYC).", "single points of a molecule in VASP, in r²SCAN+rVV10 (17 atoms): 247 s on 32 vCPUs (Intel Xeon).", "rev-vdW-DF2 relaxation of a molecule in VASP, with the learned potential PET-MAD-S choosing the steps (2 atoms): 160 s on 8 vCPUs (AMD EPYC).", "single points of a molecule in VASP, in rev-vdW-DF2, optB88-vdW, BEEF-vdW (2 atoms): 206 s on 8 vCPUs (AMD EPYC).", "single points of a molecule in VASP, in r²SCAN+rVV10 (2 atoms): 183 s on 8 vCPUs (AMD EPYC).", "search over packings with the learned potential PET-MAD-S and D3, 12 runs (55 to 81 atoms): 349 to 643 s each on 32 vCPUs (AMD EPYC, Intel Xeon).", "rev-vdW-DF2 relaxation in VASP, with the learned potential PET-MAD-S choosing the steps, 8 runs (67 to 81 atoms): 1,083 to 4,258 s each on 32 vCPUs (AMD EPYC, Intel Xeon).", "rev-vdW-DF2 relaxation in VASP, with the learned potential PET-MAD-S choosing the steps, 9 runs (21 to 49 atoms): 854 to 1,938 s each on 16 vCPUs (AMD EPYC, Intel Xeon).", "single points in VASP, in rev-vdW-DF2, optB88-vdW, BEEF-vdW, 2 runs (67 to 81 atoms): 2,296 to 2,448 s each on 32 vCPUs (AMD EPYC, Intel Xeon).", "single points in VASP, in r²SCAN+rVV10, 6 runs (21 to 81 atoms): 1,663 to 4,866 s each on 32 vCPUs (AMD EPYC, Intel Xeon).", "single points in VASP, in rev-vdW-DF2, with spin, 2 runs (67 to 81 atoms): 1,163 to 1,352 s each on 32 vCPUs (AMD EPYC).", "single points in VASP, in rev-vdW-DF2, optB88-vdW, BEEF-vdW, 4 runs (21 to 49 atoms): 1,159 to 2,466 s each on 16 vCPUs (AMD EPYC, Intel Xeon).", "search over packings with the learned potential PET-MAD-S and D3, 6 runs (31 to 37 atoms): 143 to 369 s each on 16 vCPUs (AMD EPYC, Intel Xeon).", "single points in VASP, in rev-vdW-DF2, with spin (37 atoms): 713 s on 16 vCPUs (AMD EPYC)."]}